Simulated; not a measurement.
{"formula": "Fr2LiAlAs2", "space_group": "Ibam", "property": "orbital make-up of the electronic states", "method": {"name": "r²SCAN+rVV10, with Löwdin's projections of the states", "program": "our DFT code", "known_error": "In our tests on 61 crystals, our DFT code and VASP agreed within 0.05 eV on a centre and 1 point on a share nine times in ten, but another choice of orbitals often changes a share by 10 to 60% of itself, and typically moves a centre by 0.1 eV, or by 0.3 for an early metal's d and 0.7 for a metal's p."}, "notes": ["Our DFT code projects the states on free atoms' orbitals, made orthogonal by Löwdin's method, and our own script averages over energy, so counts and shares are approximate.", "A shell's centre is the mean energy of the middle 80% of its filled states, over all its element's atoms, and its marks are the means around their 10% and 90% points. Its count includes its share of the bonds, so a formally empty shell has one too.", "Energies are from the valence-band top, and states are counted down to −17 eV. A shell may have gaps between its marks, so its centre is a mean and needn't be a level. Weight in a distant band can pull a mark far out, and the centre too.", "The shares of the highest filled and the lowest empty state are means over any states that are degenerate with them. Those within 0.3 eV can differ, since a flatter band nearby can outweigh that state.", "The values leave out spin–orbit coupling.", "The remaining notes are on the crystal's structure and ground state.", "Nearly all the compounds of Fr from which the hull is built are copies of like elements' compounds, so a missing competing phase is likelier than usual.", "The gap in r²SCAN+rVV10 is typically 20 to 30% too narrow, by our tests."], "caution": "Some of these results are doubtful; see the notes after them.", "values": {"filled_shells": {"Al 3p": {"electrons_per_atom": 1.9, "centre_eV": null, "lower_mark_eV": null, "upper_mark_eV": -1.2}, "As 4s": {"electrons_per_atom": 1.6, "centre_eV": -9.66, "lower_mark_eV": -10.9, "upper_mark_eV": -5.4}, "As 4p": {"electrons_per_atom": 4.4, "centre_eV": -1.48, "lower_mark_eV": -4.0, "upper_mark_eV": -0.3}}, "shares_within_0.3_eV_of_the_valence_band_top_percent": {"As 4p": 91, "Al 3p": 1, "the rest": 8}, "shares_within_0.3_eV_of_the_conduction_band_bottom_percent": {"As 4s": 22, "As 4p": 8, "Al 3p": 1, "the rest": 69}, "shares_of_the_highest_filled_state_percent": {"As 4p": 93, "the rest": 7}, "shares_of_the_lowest_empty_state_percent": {"As 4s": 27, "As 4p": 1, "the rest": 72}}, "structure": {"cell": {"a": 6.463, "b": 17.416, "c": 6.371}, "sites": [["Fr", "8j", 0.2269, 0.1731, 0], ["Li", "4a", 0, 0, 0.25], ["Al", "4b", 0.5, 0, 0.25], ["As", "8j", 0.2211, 0.4235, 0]], "relaxed_in": "r²SCAN+rVV10", "starting_structure": "a guess, made by putting other elements into another crystal's structure, with its cell estimated from like compounds, by learned potentials and a fit to DFT's volumes"}, "ground_state": {"method": "r²SCAN+rVV10", "program": "our DFT code", "energy_above_hull_meV_per_atom": 0, "magnetic_order": "none"}, "notes_on_the_results": {"notes": ["Part of Al 3p lies far down, among the s bands, which pull its lower mark down to −10.2 eV, and can pull its centre too, which comes out at −4.62 eV, so neither is given as a value.", "The rest of the states lies in shells that aren't named, such as most elements' outer s, or in no orbital, as between the atoms. At the conduction-band bottom it is so large that the named shells are a poor description. Most metals' empty p shells aren't projected on, so their neighbours' counts and shares take in part of that weight."]}, "run_times": {"this_property": ["Our DFT code, r²SCAN+rVV10 single point with density of states (12 atoms, 5×5×5 k-mesh, 10×10×10 k-mesh for the density of states): 74 s on 16 vCPUs (Intel Xeon)."]}}